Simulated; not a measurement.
{"formula": "Ra3SrBi2O9", "space_group": "P-3m1", "property": "orbital make-up of the electronic states", "method": {"name": "r²SCAN, with Löwdin's projections of the states", "program": "our DFT code", "known_error": "In our tests on 61 crystals, our DFT code and VASP agreed within 0.05 eV on a centre and 1 point on a share nine times in ten, but another choice of orbitals often changes a share by 10 to 60% of itself, and typically moves a centre by 0.1 eV, or by 0.3 for an early metal's d and 0.7 for a metal's p."}, "notes": ["Our DFT code projects the states on free atoms' orbitals, made orthogonal by Löwdin's method, and our own script averages over energy, so counts and shares are approximate.", "A shell's centre is the mean energy of the middle 80% of its filled states, over all its element's atoms, and its marks are the means around their 10% and 90% points. Its count includes its share of the bonds, so a formally empty shell has one too.", "What a shell has below the lowest energy that is counted, as in the 2s bands of N, O and F, is left out, so its count can be short.", "Energies are from the valence-band top, and states are counted down to −12 eV, or −17 for Bi 6s. A shell may have gaps between its marks, so its centre is a mean and needn't be a level. Weight in a distant band can pull a mark far out, and the centre too.", "The shares of the highest filled and the lowest empty state are means over any states that are degenerate with them. Those within 0.3 eV can differ, since a flatter band nearby can outweigh that state.", "The rest of the states lies in shells that aren't named, such as most elements' outer s, or in no orbital, as between the atoms. Most metals' empty p shells aren't projected on, so their neighbours' counts and shares take in part of that weight.", "The empty d shells of Ra and Sr are projected on for the shares, and not for the counts.", "The d shells of Ra and Sr are wide enough to take in part of the neighbours' states, so their weight in the filled states can be too high.", "These states are calculated without spin–orbit coupling, which would split Bi 6p.", "The remaining notes are on the crystal's structure and ground state.", "Nearly all the compounds of Ra from which the hull is built are copies of like elements' compounds, so a missing competing phase is likelier than usual."], "caution": "The crystal's structure or ground state is in some doubt; see the notes after the results.", "values": {"filled_shells": {"Bi 6s": {"electrons_per_atom": 1.0, "centre_eV": -8.23, "lower_mark_eV": -9.7, "upper_mark_eV": -6.8}, "Bi 6p": {"electrons_per_atom": 1.1, "centre_eV": -3.42, "lower_mark_eV": -5.7, "upper_mark_eV": -1.9}, "O 2p": {"electrons_per_atom": 5.2, "centre_eV": -1.3, "lower_mark_eV": -3.9, "upper_mark_eV": -0.3}}, "shares_within_0.3_eV_of_the_valence_band_top_percent": {"O 2p": 96, "Ra 6d": 1, "the rest": 2}, "shares_within_0.3_eV_of_the_conduction_band_bottom_percent": {"O 2p": 49, "Bi 6s": 22, "Bi 6p": 10, "Sr 4d": 1, "the rest": 17}, "shares_of_the_highest_filled_state_percent": {"O 2p": 99, "the rest": 1}, "shares_of_the_lowest_empty_state_percent": {"O 2p": 45, "Bi 6s": 22, "Bi 6p": 11, "Sr 4d": 1, "the rest": 21}}, "structure": {"cell": {"a": 6.208, "c": 7.678}, "sites": [["Ra", "1a", 0, 0, 0], ["Ra", "2d", "1/3", "2/3", 0.3324], ["Sr", "1b", 0, 0, 0.5], ["Bi", "2d", "1/3", "2/3", 0.8348], ["O", "3e", 0.5, 0, 0], ["O", "6i", 0.175, 0.825, 0.6879]], "relaxed_in": "r²SCAN", "starting_structure": "a guess, made by putting other elements into another crystal's structure, with its cell estimated from like compounds, by learned potentials and a fit to DFT's volumes"}, "ground_state": {"method": "r²SCAN", "program": "our DFT code", "energy_above_hull_meV_per_atom": 0, "magnetic_order": "none"}, "notes_on_the_results": {"notes": ["The remaining notes are on the crystal's structure and ground state.", "In r²SCAN, a gap as narrow as this crystal's is often half the real one, or less."]}, "run_times": {"this_property": ["Our DFT code, r²SCAN single point with density of states, 2 runs (15 atoms, 144 k-points, 968-point k-mesh for the density of states): 31 to 45 s each on 16 vCPUs (Intel Xeon).", "Of these, the runs added for the analysis of the shells (methods run: r²SCAN) used 8.3 vCPU-minutes.", "Of these, the runs added for the analysis of the band edges (methods run: r²SCAN) used 12 vCPU-minutes.", "A calculation may also rest on runs that weren't added for it."]}}